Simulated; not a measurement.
{"formula": "Ba5Au4", "space_group": "P2_1/c", "property": "orbital make-up of the electronic states", "method": {"name": "r²SCAN, with Löwdin's projections of the states", "program": "our DFT code", "known_error": "In our tests on 61 crystals, our DFT code and VASP agreed within 0.05 eV on a centre and 1 point on a share nine times in ten, but another choice of orbitals often changes a share by 10 to 60% of itself, and typically moves a centre by 0.1 eV, or by 0.3 for an early metal's d and 0.7 for a metal's p."}, "notes": ["Our DFT code projects the states on free atoms' orbitals, made orthogonal by Löwdin's method, and our own script averages over energy, so counts and shares are approximate.", "A shell's centre is the mean energy of the middle 80% of its filled states, over all its element's atoms, and its marks are the means around their 10% and 90% points. Its count includes its share of the bonds, so a formally empty shell has one too.", "Energies are from the Fermi level, and states are counted down to −12 eV, or −17 for Ba 5p. A shell may have gaps between its marks, so its centre is a mean and needn't be a level. Weight in a distant band can pull a mark far out, and the centre too.", "Densities of states are of both spins, and are converged to about 5%, except beside narrow peaks and in dips. Those at the Fermi level are averaged over about 0.1 eV, so beside a steep edge they take in its tail.", "The rest of the states lies in shells that aren't named, such as most elements' outer s, or in no orbital, as between the atoms. Most metals' empty p shells aren't projected on, so their neighbours' counts and shares take in part of that weight.", "The empty d shell of Ba is projected on for the shares, and not for the counts.", "The d shell of Ba is wide enough to take in part of the neighbours' states, so its weight at the Fermi level can be too high.", "These states are calculated without spin–orbit coupling, which would split Au 5d and Ba 5p."], "structure": {"cell": {"a": 8.757, "b": 8.708, "c": 8.895, "beta": 106.68}, "sites": [["Ba", "2a", 0, 0, 0], ["Ba", "4e", 0.2628, 0.1697, 0.7452], ["Ba", "4e", 0.2948, 0.6806, 0.9026], ["Au", "4e", 0.0033, 0.6202, 0.1187], ["Au", "4e", 0.4052, 0.0228, 0.1134]], "relaxed_in": "r²SCAN", "starting_structure": "a guess, made by putting other elements into another crystal's structure, and relaxing or resizing it with learned potentials"}, "values": {"filled_shells": {"Ba 5p": {"electrons_per_atom": 6.0, "centre_eV": -14.49, "lower_mark_eV": -14.8, "upper_mark_eV": -14.2}, "Au 5d": {"electrons_per_atom": 9.8, "centre_eV": -4.67, "lower_mark_eV": -5.2, "upper_mark_eV": -4.2}}, "states_at_the_fermi_level_per_eV_per_atom": 0.68, "mean_states_per_eV_per_atom_in_ranges_from_the_fermi_level": {"−1.5 to 0 eV": 0.44, "−0.3 to 0 eV": 0.61, "0 to 0.3 eV": 0.88, "0 to 1.5 eV": 1.21}, "shares_at_the_fermi_level_percent": {"Ba 5d": 68, "Au 5d": 2, "the rest": 30}, "states_at_the_fermi_level_per_eV_per_atom_of_its_element": {"Ba 5d": 0.84, "Au 5d": 0.037}}, "ground_state": {"method": "r²SCAN", "program": "our DFT code", "energy_above_hull_meV_per_atom": 2, "magnetic_order": "none"}, "notes_on_the_results": {"notes": ["Within 1.5 eV of the Fermi level the density of states, per eV and atom and averaged over about 0.1 eV, is highest (1.49) at +0.90 eV. Unaveraged, it is under 0.002, as in a gap or a very light band, from about −2.53 to −1.28 eV."]}, "run_times": {"this_property": ["Our DFT code, r²SCAN single point with density of states, 2 runs (18 atoms, 80 k-points, 8×8×8 k-mesh for the density of states): 93 s to 4.3 min each on 16 vCPUs.", "Of these, the runs added for the analysis of the shells (methods run: r²SCAN) used 70 vCPU-minutes.", "Of these, the runs added for the analysis of the Fermi level (methods run: r²SCAN) used 25 vCPU-minutes.", "A calculation may also rest on runs that weren't added for it."]}}